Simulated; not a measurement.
{"material": "Fm-3m CrN(100) on R3m GeTe(11-20)", "family": "junctions of semiconductors and insulators", "design": {"substrate": "GeTe", "film": "CrN", "fit": 1}, "method": "One abrupt interface between two stoichiometric slabs in vacuum, at 0 K, with the film strained to the substrate. Indices are on the axes of each space group's standard setting. Each crystal was relaxed beforehand in r²SCAN+rVV10 in VASP. The learned potential PET-MAD ranked its faces and endings, and with D3 chose the arrangement, and but for magnetic metals and some other magnets set the film's thinning and inner displacements and each slab's far face, which DFT holds as they are. r²SCAN+rVV10 in our DFT code (PAW, 480 eV, dipole correction) relaxed up to 6 Å on each side of the interface, and the same atoms of each slab alone, for up to three pairs of endings. The values are those of the pair with the highest work of separation less the cost of its two cuts, which is the potential's less what the bare slabs gain in DFT. Band edges are those of the unstrained bulk crystals in HSE06, plus any spin–orbit shift, lined up by the atoms' potentials in each slab's middle, and followed to the interface along any field there. The spin–orbit shifts of GeTe are HSE06's own, on that build. They're how far the whole zone's edges move, against the mean potential, when the coupling is turned on.", "check_against_measurements": {"summary": "The valence offsets were compared with published measurements on 103 pairs, whatever face was measured, and the conduction offsets on 40, many of them derived from measured gaps. They were 0.91 and 0.93 eV off (root mean square). Half of the valence offsets were within 0.38 eV, but 19 missed by over 1 eV, and the worst by 3.9 eV. Sorted afterwards, those with a face that is said to be made neutral by a partly filled plane, or with a warning of a field, did no better than predicting no change, and those with a gap of over 6 eV were about 1.2 eV off. The work and the dipole are unchecked. About a fifth of the library was added after this comparison: most of its magnets, ordered alloys and semimetals, every crystal of over 24 atoms, and those with Pr, Nd or a noble gas.", "properties": {"valence offset": {"bar": "missed, with a mean error in a change of 0.92 eV, against a bar of 0.35 and 1.76 for predicting no change", "least_change_taken_as_resolved": "0.95 eV"}, "conduction offset": {"bar": "missed, with a mean error in a change of 0.70 eV, against a bar of 0.35 and 1.42 for predicting no change", "least_change_taken_as_resolved": "0.95 eV"}}}, "known_limit": "Our DFT code often warns that a k-mesh, which is shifted off Γ, lacks the crystal's symmetry. For 107 bulk crystals with that warning, the HSE06 gaps were within 0.1 eV of VASP's. Its effect on the slabs is untested.", "warnings": ["Real CrN has another antiferromagnetic order than this one.", "HSE06 can miss a magnet's gap by over 1 eV. It makes those of iron(III)'s and chromium(III)'s oxides too wide, and those of manganese(II)'s compounds too narrow.", "Nothing tests how far the two crystals would react in time, or whether this interface could be grown. Other faces, endings or oxygen contents can give very different values."], "caution": "Some of these results are doubtful; see the notes after them.", "substrate": {"formula": "GeTe", "space_group": "R3m", "lattice_lengths_A": [4.177, 4.177, 10.751], "face": "(11-20)", "cells_in_the_ending": 1, "outer_planes_before_relaxing": "GeTe, GeTe at 2.1 Å", "on_the_relaxed_bare_face": "each element's outermost atom lies at a depth of 0.0 Å for Te and 0.2 Å for Ge", "hse06_gap_eV": 0.6, "r2scan_rvv10_gap_without_spin_orbit_coupling_eV": 0.55, "spin_orbit_coupling_included": true, "bare_ionisation_energy_eV": 4.68, "bare_electron_affinity_eV": 4.08}, "film": {"formula": "CrN", "space_group": "Fm-3m", "lattice_lengths_A": [4.15, 4.15, 4.15], "face": "(100)", "cells_in_the_ending": 1, "outer_planes_before_relaxing": "Cr₂N₂, Cr₂N₂ at 2.1 Å", "on_the_relaxed_bare_face": "each element's outermost atom lies at a depth of 0.0 Å for N and 0.1 Å for Cr", "space_group_note": "The group is that without the spins. The cell was relaxed in a magnetic order of lower symmetry.", "note": "The lattice lengths are the unstrained crystal's, and the bare levels the strained film's.", "hse06_gap_eV": 1.6, "r2scan_rvv10_gap_without_spin_orbit_coupling_eV": 0.29, "spin_orbit_coupling_included": false, "bare_ionisation_energy_eV": 4.93, "bare_electron_affinity_eV": 3.33}, "fit": "3 cells of CrN(100) on 2 of GeTe(11-20), with [01-1] along [2-201], in 51.9 Å² and 176 atoms; the film is strained by +4.8% and −4.2% in the plane and −0.3% along its normal", "values": {"valence_offset_eV": -0.62, "conduction_offset_eV": 0.38, "work_of_separation_J_per_m2": 0.83, "shortest_distance_across_A": 2.66, "interface_dipole_eV": -0.37, "alignment": "straddling (type I), with the lower conduction edge in GeTe and the higher valence edge in GeTe"}, "standard_errors": {}, "definitions": {"valence_offset_eV": "The film's valence edge less the substrate's.", "conduction_offset_eV": "The film's conduction edge less the substrate's.", "work_of_separation_J_per_m2": "The energy to part the interface into two relaxed slabs, with the film still strained.", "shortest_distance_across_A": "The shortest distance between an atom of the substrate and one of the film.", "interface_dipole_eV": "How far joining raises the film's levels against the substrate's, from where a common vacuum level puts them."}, "search": ["the learned potential PET-MAD, with D3's dispersion, relaxed 32 placings, and has a work of separation of 0.58 J/m² for this one", "GeTe ends, before relaxing and in one cell of its face, in GeTe, GeTe at 2.1 Å", "CrN ends, before relaxing and in one cell of its face, in Cr₂N₂, Cr₂N₂ at 2.1 Å", "the potential has no spin, and was given Al in place of Cr", "in the search, magnetic CrN kept its bulk's structure throughout"], "other_endings": [], "bonding": "shortest distance across 2.66 Å (Cr–Ge, the film's atom first); contacts within 1.17 times their covalent radii and 0.7 Å of both atoms' shortest: Cr–Ge 3.9 per nm² at 2.66–2.85 Å, Cr–Te 3.9 per nm² at 2.78–2.83 Å", "magnetism": ["bulk CrN is antiferromagnetic, with 2.8 µB on Cr, which came lowest from 3 collinear starts in VASP's r²SCAN before it was relaxed, by 23 meV for each magnetic atom; longer and non-collinear orders weren't tried, and the real crystal's may differ", "in our DFT code's spheres, which differ from VASP's, its magnetic atoms nearest the interface have 2.2 to 2.4 µB on Cr, against 2.3 µB on Cr at the bare face; inside the slab they have 2.3 µB on Cr", "CrN's cells are counted as magnetic ones, and its slab's moments needn't cancel", "with spins started as in the bulk, the joined cell has 0.5 µB, and its parts 0.0"], "moments_of_the_structures_atoms_bohr_magnetons": [0.0, 0.0, 0.0, -0.0, 0.0, -0.0, 0.0, -0.0, 0.0, -0.0, 0.0, -0.0, 0.0, 0.0, 0.02, 0.0, 0.04, 0.0, 0.0, -0.01, -0.0, 0.02, 0.0, -0.0, 0.0, -0.0, 0.0, -0.0, 0.0, -0.0, 0.0, -0.0, 0.0, -0.0, 0.01, 0.0, 0.0, -0.0, 0.0, 0.0, 0.02, 0.01, 0.12, 0.01, 2.38, -0.0, -2.38, 0.0, 2.32, 0.04, -2.32, -0.04, 2.33, -0.0, -2.33, 0.0, 2.33, -0.0, -2.33, 0.0, 2.33, 0.0, -2.33, -0.0, 2.33, 0.0, -2.33, -0.0, 2.33, 0.0, -2.33, -0.0, 2.33, -0.0, -2.33, -0.0, 2.32, 0.01, -2.32, -0.01, 2.28, -0.0, -2.27, 0.0, 2.25, -0.0, -2.29, 0.0, 2.38, -0.0, -2.38, 0.0, 2.32, 0.04, -2.32, -0.04, 2.33, -0.0, -2.33, 0.0, 2.33, -0.0, -2.33, 0.0, 2.33, 0.0, -2.33, -0.0, 2.33, 0.0, -2.33, -0.0, 2.33, 0.0, -2.33, -0.0, 2.33, 0.0, -2.33, -0.0, 2.32, 0.0, -2.33, -0.01, 2.29, -0.02, -2.29, 0.0, 2.37, 0.0, -2.32, -0.01, 2.38, -0.0, -2.38, 0.0, 2.32, 0.04, -2.32, -0.04, 2.33, -0.0, -2.33, 0.0, 2.33, -0.0, -2.33, 0.0, 2.33, 0.0, -2.33, -0.0, 2.33, 0.0, -2.33, -0.0, 2.33, -0.0, -2.33, -0.0, 2.33, 0.0, -2.33, -0.0, 2.33, 0.0, -2.33, -0.01, 2.28, -0.03, -2.28, 0.02, 2.3, -0.0, -2.33, 0.01], "structure": {"cell_A": [[0.281, 6.002, 0.0], [-8.639, 0.0, 0.0], [0.0, 0.0, 57.6]], "symbols": "Ge Te Ge Te Ge Te Ge Te Ge Te Ge Te Ge Te Ge Te Ge Te Ge Te Ge Te Ge Te Ge Te Ge Te Ge Te Ge Te Ge Te Ge Te Ge Te Ge Te Ge Te Ge Te Cr N Cr N Cr N Cr N Cr N Cr N Cr N Cr N Cr N Cr N Cr N Cr N Cr N Cr N Cr N Cr N Cr N Cr N Cr N Cr N Cr N Cr N Cr N Cr N Cr N Cr N Cr N Cr N Cr N Cr N Cr N Cr N Cr N Cr N Cr N Cr N Cr N Cr N Cr N Cr N Cr N Cr N Cr N Cr N Cr N Cr N Cr N Cr N Cr N Cr N Cr N Cr N Cr N Cr N Cr N Cr N Cr N Cr N Cr N Cr N Cr N Cr N Cr N Cr N Cr N Cr N", "substrate_atoms": 44, "positions_from_the_learned_potential_A": [[-0.3, 0.07, 6.82], [-0.21, 2.76, 6.55], [-2.24, 2.94, 8.43], [-2.24, 5.78, 8.63], [-0.09, 0.08, 10.9], [-0.18, 2.79, 10.82], [-2.04, 2.99, 12.88], [-2.19, 5.79, 12.88], [0.26, 5.99, 14.97], [-0.17, 2.79, 14.97], [-2.04, 2.99, 17.06], [-2.19, 5.79, 17.06], [0.26, 5.99, 19.15], [-0.17, 2.79, 19.15], [-2.04, 2.99, 21.24], [-2.19, 5.79, 21.24], [-0.07, 0.05, 23.25], [-0.14, 2.78, 23.27], [-2.24, 2.91, 25.45], [-2.23, 5.74, 25.48], [-0.4, 0.09, 27.43], [-0.33, 2.75, 27.41], [-4.62, 0.07, 6.82], [-4.53, 2.76, 6.55], [-6.56, 2.94, 8.43], [-6.56, 5.78, 8.63], [-4.41, 0.08, 10.9], [-4.5, 2.79, 10.82], [-6.36, 2.99, 12.88], [-6.51, 5.79, 12.88], [-4.06, 5.99, 14.97], [-4.49, 2.79, 14.97], [-6.36, 2.99, 17.06], [-6.51, 5.79, 17.06], [-4.06, 5.99, 19.15], [-4.49, 2.79, 19.15], [-6.36, 2.99, 21.24], [-6.51, 5.79, 21.24], [-4.43, 0.07, 23.21], [-4.52, 2.8, 23.3], [-6.53, 2.93, 25.63], [-6.56, 5.76, 25.73], [-4.45, 0.08, 27.43], [-4.38, 2.75, 27.38], [-3.79, 3.81, 51.05], [-5.3, 2.31, 51.05], [-3.93, 0.81, 51.05], [-5.16, 5.31, 51.05], [-5.31, 2.2, 48.98], [-3.94, 0.7, 48.98], [-5.17, 5.2, 48.98], [-3.8, 3.7, 48.98], [-3.94, 0.59, 46.92], [-5.17, 5.09, 46.92], [-3.8, 3.59, 46.92], [-5.31, 2.09, 46.92], [-5.18, 4.99, 44.85], [-3.81, 3.48, 44.85], [-5.32, 1.98, 44.85], [-3.95, 0.48, 44.85], [-3.81, 3.38, 42.79], [-5.32, 1.88, 42.79], [-3.95, 0.38, 42.79], [-5.18, 4.88, 42.79], [-5.33, 1.77, 40.72], [-3.96, 0.27, 40.72], [-5.19, 4.77, 40.72], [-3.82, 3.27, 40.72], [-3.96, 0.16, 38.66], [-5.19, 4.66, 38.66], [-3.82, 3.16, 38.66], [-5.33, 1.66, 38.66], [-5.2, 4.55, 36.59], [-3.83, 3.05, 36.59], [-5.34, 1.55, 36.59], [-3.97, 0.05, 36.59], [-3.83, 2.94, 34.53], [-5.34, 1.44, 34.53], [-3.69, 5.94, 34.53], [-5.2, 4.44, 34.53], [-5.35, 1.33, 32.46], [-3.7, 5.83, 32.46], [-5.21, 4.33, 32.46], [-3.84, 2.83, 32.46], [-6.58, 5.72, 30.39], [-5.21, 4.22, 30.39], [-6.72, 2.72, 30.39], [-5.35, 1.22, 30.39], [-0.91, 3.81, 51.05], [-2.42, 2.31, 51.05], [-1.05, 0.81, 51.05], [-2.28, 5.31, 51.05], [-2.43, 2.2, 48.98], [-1.06, 0.7, 48.98], [-2.29, 5.2, 48.98], [-0.92, 3.7, 48.98], [-1.06, 0.59, 46.92], [-2.29, 5.09, 46.92], [-0.92, 3.59, 46.92], [-2.43, 2.09, 46.92], [-2.3, 4.99, 44.85], [-0.93, 3.48, 44.85], [-2.44, 1.98, 44.85], [-1.07, 0.48, 44.85], [-0.93, 3.38, 42.79], [-2.44, 1.88, 42.79], [-1.07, 0.38, 42.79], [-2.3, 4.88, 42.79], [-2.45, 1.77, 40.72], [-1.08, 0.27, 40.72], [-2.31, 4.77, 40.72], [-0.94, 3.27, 40.72], [-1.08, 0.16, 38.66], [-2.31, 4.66, 38.66], [-0.94, 3.16, 38.66], [-2.45, 1.66, 38.66], [-2.32, 4.55, 36.59], [-0.95, 3.05, 36.59], [-2.46, 1.55, 36.59], [-1.09, 0.05, 36.59], [-0.95, 2.94, 34.53], [-2.46, 1.44, 34.53], [-0.81, 5.94, 34.53], [-2.32, 4.44, 34.53], [-2.47, 1.33, 32.46], [-0.82, 5.83, 32.46], [-2.33, 4.33, 32.46], [-0.96, 2.83, 32.46], [-3.7, 5.72, 30.39], [-2.33, 4.22, 30.39], [-3.84, 2.72, 30.39], [-2.47, 1.22, 30.39], [-6.67, 3.81, 51.05], [-8.18, 2.31, 51.05], [-6.81, 0.81, 51.05], [-8.04, 5.31, 51.05], [-8.19, 2.2, 48.98], [-6.82, 0.7, 48.98], [-8.05, 5.2, 48.98], [-6.68, 3.7, 48.98], [-6.82, 0.59, 46.92], [-8.05, 5.09, 46.92], [-6.68, 3.59, 46.92], [-8.19, 2.09, 46.92], [-8.06, 4.99, 44.85], [-6.69, 3.48, 44.85], [-8.2, 1.98, 44.85], [-6.83, 0.48, 44.85], [-6.69, 3.38, 42.79], [-8.2, 1.88, 42.79], [-6.83, 0.38, 42.79], [-8.06, 4.88, 42.79], [-8.21, 1.77, 40.72], [-6.84, 0.27, 40.72], [-8.07, 4.77, 40.72], [-6.7, 3.27, 40.72], [-6.84, 0.16, 38.66], [-8.07, 4.66, 38.66], [-6.7, 3.16, 38.66], [-8.21, 1.66, 38.66], [-8.08, 4.55, 36.59], [-6.71, 3.05, 36.59], [-8.22, 1.55, 36.59], [-6.85, 0.05, 36.59], [-6.71, 2.94, 34.53], [-8.22, 1.44, 34.53], [-6.57, 5.94, 34.53], [-8.08, 4.44, 34.53], [-8.23, 1.33, 32.46], [-6.58, 5.83, 32.46], [-8.09, 4.33, 32.46], [-6.72, 2.83, 32.46], [-0.82, 5.72, 30.39], [-8.09, 4.22, 30.39], [-0.96, 2.72, 30.39], [-8.23, 1.22, 30.39]], "relaxed_positions_A": [[-0.3, 0.07, 6.82], [-0.21, 2.76, 6.55], [-2.24, 2.94, 8.43], [-2.24, 5.78, 8.63], [-0.09, 0.08, 10.9], [-0.18, 2.79, 10.82], [-2.04, 2.99, 12.88], [-2.19, 5.79, 12.88], [0.26, 5.99, 14.97], [-0.17, 2.79, 14.97], [-2.04, 2.99, 17.06], [-2.19, 5.79, 17.06], [0.26, 5.99, 19.15], [-0.17, 2.79, 19.15], [-2.04, 2.99, 21.24], [-2.19, 5.79, 21.24], [-0.04, 0.02, 23.33], [-0.14, 2.78, 23.29], [-2.24, 2.93, 25.44], [-2.23, 5.74, 25.47], [-0.41, 0.08, 27.36], [-0.31, 2.74, 27.37], [-4.62, 0.07, 6.82], [-4.53, 2.76, 6.55], [-6.56, 2.94, 8.43], [-6.56, 5.78, 8.63], [-4.41, 0.08, 10.9], [-4.5, 2.79, 10.82], [-6.36, 2.99, 12.88], [-6.51, 5.79, 12.88], [-4.06, 5.99, 14.97], [-4.49, 2.79, 14.97], [-6.36, 2.99, 17.06], [-6.51, 5.79, 17.06], [-4.06, 5.99, 19.15], [-4.49, 2.79, 19.15], [-6.36, 2.99, 21.24], [-6.51, 5.79, 21.24], [-4.43, 0.04, 23.21], [-4.53, 2.78, 23.32], [-6.52, 2.96, 25.48], [-6.59, 5.78, 25.62], [-4.39, 0.06, 27.49], [-4.41, 2.73, 27.34], [-3.75, 3.82, 50.78], [-5.26, 2.32, 50.78], [-3.89, 0.82, 50.78], [-5.11, 5.32, 50.78], [-5.26, 2.21, 48.71], [-3.89, 0.71, 48.71], [-5.12, 5.21, 48.71], [-3.75, 3.71, 48.71], [-3.9, 0.6, 46.65], [-5.12, 5.1, 46.65], [-3.76, 3.6, 46.65], [-5.27, 2.1, 46.65], [-5.13, 4.99, 44.58], [-3.76, 3.49, 44.58], [-5.27, 1.99, 44.58], [-3.9, 0.49, 44.58], [-3.77, 3.39, 42.52], [-5.28, 1.88, 42.52], [-3.91, 0.38, 42.52], [-5.14, 4.89, 42.52], [-5.28, 1.78, 40.45], [-3.91, 0.28, 40.45], [-5.14, 4.78, 40.45], [-3.77, 3.28, 40.45], [-3.92, 0.17, 38.38], [-5.15, 4.67, 38.38], [-3.78, 3.17, 38.38], [-5.29, 1.67, 38.38], [-5.15, 4.56, 36.32], [-3.78, 3.06, 36.32], [-5.29, 1.56, 36.32], [-3.92, 0.06, 36.32], [-3.78, 2.97, 34.24], [-5.29, 1.46, 34.27], [-3.63, 5.97, 34.24], [-5.15, 4.46, 34.27], [-5.28, 1.34, 32.18], [-3.64, 5.85, 32.18], [-5.14, 4.36, 32.18], [-3.78, 2.85, 32.16], [-6.52, 5.74, 30.21], [-5.16, 4.26, 30.18], [-6.66, 2.76, 30.18], [-5.3, 1.25, 30.17], [-0.87, 3.82, 50.78], [-2.38, 2.32, 50.78], [-1.01, 0.82, 50.78], [-2.24, 5.32, 50.78], [-2.38, 2.21, 48.71], [-1.01, 0.71, 48.71], [-2.24, 5.21, 48.71], [-0.87, 3.71, 48.71], [-1.02, 0.6, 46.65], [-2.25, 5.1, 46.65], [-0.88, 3.6, 46.65], [-2.39, 2.1, 46.65], [-2.25, 4.99, 44.58], [-0.88, 3.49, 44.58], [-2.39, 1.99, 44.58], [-1.02, 0.49, 44.58], [-0.89, 3.39, 42.52], [-2.4, 1.88, 42.52], [-1.03, 0.38, 42.52], [-2.26, 4.89, 42.52], [-2.4, 1.78, 40.45], [-1.03, 0.28, 40.45], [-2.26, 4.78, 40.45], [-0.89, 3.28, 40.45], [-1.04, 0.17, 38.38], [-2.27, 4.67, 38.38], [-0.9, 3.17, 38.38], [-2.41, 1.67, 38.38], [-2.27, 4.56, 36.32], [-0.9, 3.06, 36.32], [-2.41, 1.56, 36.32], [-1.04, 0.06, 36.32], [-0.9, 2.97, 34.24], [-2.41, 1.45, 34.26], [-0.76, 5.97, 34.25], [-2.27, 4.45, 34.27], [-2.41, 1.36, 32.14], [-0.76, 5.87, 32.15], [-2.27, 4.36, 32.15], [-0.9, 2.86, 32.17], [-3.63, 5.77, 30.09], [-2.27, 4.26, 30.13], [-3.81, 2.76, 30.11], [-2.41, 1.25, 30.12], [-6.62, 3.82, 50.78], [-8.13, 2.32, 50.78], [-6.77, 0.82, 50.78], [-7.99, 5.32, 50.78], [-8.14, 2.21, 48.71], [-6.77, 0.71, 48.71], [-8.0, 5.21, 48.71], [-6.63, 3.71, 48.71], [-6.78, 0.6, 46.65], [-8.0, 5.1, 46.65], [-6.64, 3.6, 46.65], [-8.15, 2.1, 46.65], [-8.01, 4.99, 44.58], [-6.64, 3.49, 44.58], [-8.15, 1.99, 44.58], [-6.78, 0.49, 44.58], [-6.65, 3.39, 42.52], [-8.16, 1.88, 42.52], [-6.79, 0.38, 42.52], [-8.01, 4.89, 42.52], [-8.16, 1.78, 40.45], [-6.79, 0.28, 40.45], [-8.02, 4.78, 40.45], [-6.65, 3.28, 40.45], [-6.8, 0.17, 38.38], [-8.02, 4.67, 38.38], [-6.66, 3.17, 38.38], [-8.17, 1.67, 38.38], [-8.03, 4.56, 36.32], [-6.66, 3.06, 36.32], [-8.17, 1.56, 36.32], [-6.8, 0.06, 36.32], [-6.66, 2.96, 34.25], [-8.17, 1.46, 34.26], [-6.52, 5.96, 34.26], [-8.03, 4.46, 34.27], [-8.18, 1.35, 32.17], [-6.52, 5.87, 32.17], [-8.04, 4.34, 32.19], [-6.66, 2.86, 32.16], [-0.76, 5.74, 30.12], [-8.01, 4.27, 30.17], [-0.9, 2.76, 30.09], [-8.16, 1.25, 30.16]], "largest_force_eV_per_A": 0.073}, "notes_on_the_results": {"warnings": ["Alone, the slab of CrN has states deep in its gap, as a face that isn't fully reconstructed does. Its bare levels, the dipole and the work may therefore be far from a real surface's, and so may the line-up where the crystals hardly bond.", "The joined cell has next to no gap in r²SCAN, so the offsets depend on how the states there are filled.", "The comparison with measurements had no search of the whole zone, and took every spin–orbit shift from r²SCAN, so it doesn't test how the edges of GeTe are found here."]}, "run_times": ["structure search with the learned potential PET-MAD and D3 (176 atoms): 240 s on 16 vCPUs (AMD EPYC).", "r²SCAN+rVV10 potentials and edges of a bulk crystal in our DFT code, 2 runs (2 to 4 atoms): 5 to 11 s each on 16 vCPUs (AMD EPYC).", "HSE06 band edges of a bulk crystal in our DFT code, 2 runs (2 to 4 atoms): 11 to 26 s each on 16 vCPUs (AMD EPYC, Intel Xeon).", "r²SCAN+rVV10 relaxation of a slab in our DFT code, 4 runs (44 to 176 atoms): 66 to 3,611 s each on 16 vCPUs (AMD EPYC, Intel Xeon).", "r²SCAN+rVV10 single point of a slab in our DFT code (176 atoms): 483 s on 60 vCPUs (Intel Xeon).", "r²SCAN+rVV10 single point of a slab in our DFT code, 2 runs (44 to 132 atoms): 67 to 247 s each on 16 vCPUs (AMD EPYC, Intel Xeon).", "HSE06 band edges of GeTe, at listed points and over the zone, in our DFT code (2 atoms): 11 s on 16 vCPUs (AMD EPYC).", "HSE06 band edges of GeTe over the zone, without and with spin–orbit coupling, each started from r²SCAN, in our DFT code (2 atoms): 110 s on 16 vCPUs (Intel Xeon).", "HSE06 band edges of CrN, at listed points and over the zone, in our DFT code (4 atoms): 9 s on 16 vCPUs (AMD EPYC)."]}